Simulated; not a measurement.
{"title": "A metal's adatom takes a ligand from the terrace and desorbs (the metal and its face: Ag on Ag(111); the element that it takes: F; the atoms of that element that it already has: 1; its other ligands, which are O atoms: 0; the atoms of that element on the cell's terrace: 1)", "sort": "a metal's adatom takes a ligand from the terrace and desorbs", "series": [{"series": "A metal's adatom takes a ligand from the terrace and desorbs (the element that it takes: F; the atoms of that element that it already has: 1; its other ligands, which are O atoms: 0; the atoms of that element on the cell's terrace: 1)", "what_changes": "the metal and its face", "here": "Ag on Ag(111)"}, {"series": "A metal's adatom takes a ligand from the terrace and desorbs (the metal and its face: Ag on Ag(111); the atoms of that element that it already has: 1; its other ligands, which are O atoms: 0; the atoms of that element on the cell's terrace: 1)", "what_changes": "the element that it takes", "here": "F"}, {"series": "A metal's adatom takes a ligand from the terrace and desorbs (the metal and its face: Ag on Ag(111); the element that it takes: F; its other ligands, which are O atoms: 0; the atoms of that element on the cell's terrace: 1)", "what_changes": "the atoms of that element that it already has", "here": 1}, {"series": "A metal's adatom takes a ligand from the terrace and desorbs (the metal and its face: Ag on Ag(111); the element that it takes: F; the atoms of that element that it already has: 1; its other ligands, which are O atoms: 0)", "what_changes": "the atoms of that element on the cell's terrace", "here": 1}], "method": "The structures were to be converged with r²SCAN+rVV10 on a slab, in the DFT code, after any search for them with a learned potential.", "no_result": "The step wasn't searched, since each of the site's lowest forms in a learned potential lost or gained a ligand, or rearranged otherwise, as DFT relaxed it.", "run_times": ["search for an adatom's site with the learned potential PET-MAD and D3(BJ), 2 runs (67 atoms): 794 to 803 s each on 16 vCPUs (AMD EPYC).", "r²SCAN+rVV10 relaxation, with the learned potential PET-MAD choosing the steps, 4 runs (67 atoms): 197 to 1,142 s each on 16 vCPUs (AMD EPYC, Intel Xeon).", "r²SCAN+rVV10 single point, with a search for lower electronic states, 4 runs (67 atoms): 658 to 1,622 s each on 16 vCPUs (AMD EPYC, AMD EPYC 9755, AMD EPYC 9R45, Intel Xeon).", "r²SCAN+rVV10 relaxations of a molecule in the DFT code, from several shapes and spins (3 atoms): 1,336 s on 8 vCPUs (Intel Xeon)."]}